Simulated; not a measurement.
{"material": "Pm-3m TbMg(110) on Pm-3m LaAlO₃(110)", "family": "metals on semiconductors and insulators", "design": {"substrate": "LaAlO3 Pm-3m", "film": "TbMg", "fit": 1}, "method": "One abrupt interface between two stoichiometric slabs in vacuum, at 0 K, with the film strained to the substrate. Indices are on the axes of each space group's standard setting. Each crystal was relaxed beforehand in r²SCAN+rVV10 in VASP. The learned potential PET-MAD ranked its faces and endings, and with D3 chose the arrangement, and but for magnetic metals and some other magnets set the film's thinning and inner displacements and each slab's far face, which DFT holds as they are. r²SCAN+rVV10 in our DFT code (PAW, 480 eV, dipole correction) relaxed up to 6 Å on each side of the interface, and the same atoms of each slab alone, for up to three pairs of endings. The values are those of the pair with the highest work of separation less the cost of its two cuts, which is the potential's less what the bare slabs gain in DFT. Band edges are those of the unstrained bulk crystals in HSE06, plus any spin–orbit shift from r²SCAN in VASP, lined up by the atoms' potentials in each slab's middle, and followed to the interface along any field there.", "check_against_measurements": {"summary": "The barriers were compared with published measurements on 249 pairs, whatever face was measured and with a pair's two barriers related by its measured gap, and were 0.45 eV off for electrons and 0.53 for holes (root mean square), with the largest misses on wide gaps. Their differences between two substrates under one metal beat predicting none, though for electrons only narrowly without the gaps of over 5 eV, but those between two metals on one substrate didn't: they were 0.44 eV off against 0.38, though 70% of those measured at 0.2 eV or more had the right sign. The works were compared with those of 62 pairs, mostly from liquid drops on ceramics or glass and then raised by 28% (the median by which the solid metals' calculated surface energies exceed their liquids' measured surface tensions), and were 0.76 J/m² too high on average, most of all on nitrides, SiC and diamond, and their differences were worse than predicting none (1.04 against 0.54 J/m²). The dipole is unchecked. Where two metals' barriers were calculated to differ by 0.65 eV or more, the measured difference was typically a third of that, so a ranking of metals is the calculation's, and may not hold in real contacts. The 25 electron barriers that were calculated at 0.6 eV or less, with 1.5 eV or more for holes, were 0.5 eV too low on average. About a fifth of the library was added after this comparison: most of its magnets, ordered alloys and semimetals, every crystal of over 24 atoms, and those with Pr, Nd or a noble gas. Eleven electron barriers with those metals, seven of them Cr's, were then 0.77 eV off, or 0.43 without Cr on BN, which was 2.2 eV too low. Three more were stopped unfinished.", "properties": {"electron barrier": {"bar": "missed, with an error in a change of substrate of 0.63 eV, against a bar of 0.40 and 1.31 for predicting no change", "least_change_taken_as_resolved": "0.65 eV"}, "hole barrier": {"bar": "missed, with an error in a change of substrate of 0.80 eV, against a bar of 0.40 and 1.71 for predicting no change", "least_change_taken_as_resolved": "0.8 eV"}}, "failed": {"a barrier's change between two metals on one substrate": "an error of 0.44 eV, against a bar of 0.40 and 0.38 for predicting no change", "work of separation": "an error in a change of 1.04 J/m², against a bar of 0.45 and 0.54 for predicting no change"}}, "known_limit": "Against measurements of liquid metals on crystals with a gap, this method's works of separation did worse than predicting no change. They are those of ideal, clean faces, and can be many times the measured ones, above all on diamond, SiC and nitrides. Where our DFT code holds a lanthanide's 4f shell in the core, it uses pslibrary's PAW files with an added f projector. That projector was set by agreement with VASP, so a repeat in VASP isn't wholly independent.", "warnings": ["The 4f electrons of Tb are held in the core, as for a trivalent atom, by pslibrary's PAW files with an added f projector that was set by agreement with VASP.", "Nothing tests how far the two crystals would react in time, or whether this interface could be grown. Other faces, endings or oxygen contents can give very different values."], "caution": "Some of these results are doubtful; see the notes after them.", "substrate": {"formula": "LaAlO3", "space_group": "Pm-3m", "lattice_lengths_A": [3.775, 3.775, 3.775], "face": "(110)", "cells_in_the_ending": 1, "outer_planes_before_relaxing": "O, LaAlO at 1.3 Å, O₂ at 2.7 Å (the cut goes through a plane of O₂, and leaves it partly filled, with O)", "on_the_relaxed_bare_face": "each element's outermost atom lies at a depth of 0.0 Å for O, 0.9 Å for La and 1.1 Å for Al", "hse06_gap_eV": 4.87, "r2scan_rvv10_gap_without_spin_orbit_coupling_eV": 4.0, "spin_orbit_coupling_included": true, "bare_ionisation_energy_eV": 7.39, "bare_electron_affinity_eV": 2.52}, "film": {"formula": "TbMg", "space_group": "Pm-3m", "lattice_lengths_A": [3.788, 3.788, 3.788], "face": "(110)", "cells_in_the_ending": 1, "outer_planes_before_relaxing": "TbMg, TbMg at 2.7 Å", "on_the_relaxed_bare_face": "each element's outermost atom lies at a depth of 0.0 Å for Mg and 0.4 Å for Tb", "note": "The lattice lengths are the unstrained crystal's, and the bare levels the strained film's.", "bare_work_function_eV": 3.75}, "fit": "1 cell of TbMg(110) on 1 of LaAlO₃(110), with [001] along [001], in 20.2 Å² and 45 atoms; the film is strained by −0.4% and −0.4% in the plane and +0.3% along its normal", "values": {"electron_barrier_eV": 0.39, "hole_barrier_eV": 4.48, "work_of_separation_J_per_m2": 2.6, "shortest_distance_across_A": 2.11, "interface_dipole_eV": 0.84}, "standard_errors": {}, "definitions": {"electron_barrier_eV": "The substrate's conduction edge less the Fermi level.", "hole_barrier_eV": "The Fermi level less the substrate's valence edge.", "work_of_separation_J_per_m2": "The energy to part the interface into two relaxed slabs, with the film still strained.", "shortest_distance_across_A": "The shortest distance between an atom of the substrate and one of the film.", "interface_dipole_eV": "How far joining raises the film's levels against the substrate's, from where a common vacuum level puts them."}, "search": ["the learned potential PET-MAD, with D3's dispersion, relaxed 32 placings, and has a work of separation of 2.69 J/m² for this one", "LaAlO₃ ends, before relaxing and in one cell of its face, in O, LaAlO at 1.3 Å, O₂ at 2.7 Å (the cut goes through a plane of O₂, and leaves it partly filled, with O)", "TbMg ends, before relaxing and in one cell of its face, in TbMg, TbMg at 2.7 Å", "the potential has no spin, and was given Y in place of Tb"], "other_endings": [], "bonding": "shortest distance across 2.11 Å (Mg–O, the film's atom first); contacts within 1.17 times their covalent radii and 0.7 Å of both atoms' shortest: Mg–O 5.0 per nm² at 2.11 Å, Tb–O 14.9 per nm² at 2.42–2.46 Å, Tb–Al 9.9 per nm² at 3.10 Å", "structure": {"cell_A": [[3.775, 0.0, 0.0], [0.0, 5.338, 0.0], [0.0, 0.0, 44.8]], "symbols": "O La Al O O O La Al O O O La Al O O O La Al O O O La Al O O O La Al O O O La Al O O Tb Mg Tb Mg Tb Mg Tb Mg Tb Mg", "substrate_atoms": 35, "positions_from_the_learned_potential_A": [[1.89, 4.32, 7.18], [0.0, 5.28, 8.15], [1.89, 2.82, 8.26], [0.0, 2.53, 8.08], [1.89, 1.28, 9.39], [1.89, 3.9, 9.71], [3.77, 2.65, 10.89], [1.89, 0.0, 10.87], [0.0, 0.02, 10.87], [1.89, 4.06, 12.27], [1.89, 1.38, 12.16], [0.0, 0.0, 13.54], [1.89, 2.67, 13.54], [0.0, 2.67, 13.54], [1.89, 1.33, 14.88], [1.89, 4.0, 14.88], [0.0, 2.67, 16.21], [1.89, 0.0, 16.21], [0.0, 0.0, 16.21], [1.89, 4.0, 17.55], [1.89, 1.33, 17.55], [0.0, 0.0, 18.88], [1.89, 2.67, 18.88], [0.0, 2.67, 18.88], [1.89, 1.36, 20.27], [1.89, 4.0, 20.23], [3.77, 2.67, 21.52], [1.89, 5.33, 21.55], [0.0, 0.0, 21.57], [1.89, 3.95, 22.88], [1.89, 1.27, 22.99], [0.0, 5.28, 24.14], [1.89, 2.63, 24.26], [0.0, 2.65, 24.27], [1.89, 3.98, 25.58], [0.01, 2.99, 37.46], [1.9, 0.33, 37.62], [0.01, 0.33, 34.94], [1.9, 3.0, 34.85], [0.01, 3.0, 32.22], [1.9, 0.34, 32.22], [0.01, 0.38, 29.58], [1.9, 3.07, 29.48], [0.01, 2.9, 26.68], [1.9, 0.27, 26.94]], "relaxed_positions_A": [[1.89, 4.32, 7.18], [0.0, 5.28, 8.15], [1.89, 2.82, 8.26], [0.0, 2.53, 8.08], [1.89, 1.28, 9.39], [1.89, 3.9, 9.71], [3.77, 2.65, 10.89], [1.89, 0.0, 10.87], [0.0, 0.02, 10.87], [1.89, 4.06, 12.27], [1.89, 1.38, 12.16], [0.0, 0.0, 13.54], [1.89, 2.67, 13.54], [0.0, 2.67, 13.54], [1.89, 1.33, 14.88], [1.89, 4.0, 14.88], [0.0, 2.67, 16.21], [1.89, 0.0, 16.21], [0.0, 0.0, 16.21], [1.89, 4.0, 17.55], [1.89, 1.33, 17.55], [0.0, 0.0, 18.88], [1.89, 2.67, 18.88], [0.0, 2.67, 18.88], [1.89, 1.35, 20.23], [1.89, 4.01, 20.21], [3.78, 2.67, 21.55], [1.89, 5.33, 21.55], [0.0, 0.01, 21.54], [1.89, 3.97, 22.86], [1.89, 1.31, 22.93], [0.0, 5.37, 24.23], [1.89, 2.69, 24.21], [0.0, 2.66, 24.25], [1.89, 3.99, 25.58], [0.0, 2.97, 37.58], [1.89, 0.3, 37.74], [-0.0, 0.31, 35.06], [1.89, 2.98, 34.97], [0.0, 2.98, 32.34], [1.89, 0.31, 32.34], [0.0, 0.33, 29.65], [1.89, 3.0, 29.52], [0.0, 2.85, 26.66], [1.89, 0.2, 27.0]], "largest_force_eV_per_A": 0.03}, "notes_on_the_results": {"warnings": ["LaAlO₃'s bare levels, and so the dipole, are those of its partly filled plane, and may be far from a real surface's. So may the line-up, where the crystals hardly bond."]}, "run_times": ["structure search with the learned potential PET-MAD and D3 (45 atoms): 150 s on 16 vCPUs (AMD EPYC).", "r²SCAN+rVV10 potentials and edges of a bulk crystal in our DFT code (5 atoms): 4 s on 16 vCPUs (AMD EPYC).", "HSE06 band edges of a bulk crystal in our DFT code (5 atoms): 5 s on 16 vCPUs (AMD EPYC).", "r²SCAN+rVV10 relaxation of a slab in our DFT code, 3 runs (10 to 45 atoms): 27 to 119 s each on 16 vCPUs (AMD EPYC).", "r²SCAN+rVV10 single point of a slab in our DFT code, 3 runs (10 to 45 atoms): 9 to 53 s each on 16 vCPUs (AMD EPYC)."]}